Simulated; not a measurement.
{"solid": "Mo8P5", "about": "A crystal that was tested as a rival to conductors in their atomic layer deposition. It may be unstable, or no solid at these temperatures. It was relaxed from a database's structure, with no shaking. No other forms were searched, so this needn't be the lowest or the usual one.", "method": "Plane-wave PAW DFT, with no Hubbard U or spin–orbit coupling. rev-vdW-DF2 made the structures, and the other functionals are single points on those. Each energy had a search for lower electronic states, and is extrapolated to no smearing. optB88-vdW is close kin to rev-vdW-DF2, so their agreement shows little, and RPBE has no dispersion, which leaves layered and molecular crystals strained or unbound. Every functional's thermal terms come from rev-vdW-DF2's harmonic phonons (by phonopy), at a fixed volume, with no electronic, magnetic or configurational entropy. Melting, sublimation and other changes of phase are ignored.", "lab_check": "This sort of solid hasn't been checked against measurements here.", "formation_in_eV_an_atom": {"from": "solid Mo and black phosphorus", "static_energy": {"rev-vdW-DF2": -0.501, "r²SCAN+rVV10": -0.532, "optB88-vdW": -0.453, "RPBE": -0.493}, "agreement_on_that": "The methods agree on the sign, and range over 0.08 eV an atom, or 16% of their mean.", "enthalpy_at_298_K": {"rev-vdW-DF2": -0.499, "r²SCAN+rVV10": -0.53, "optB88-vdW": -0.451, "RPBE": -0.491}, "free_energy_at_200_°C": {"rev-vdW-DF2": -0.491, "r²SCAN+rVV10": -0.522, "optB88-vdW": -0.442, "RPBE": -0.483}, "free_energy_at_300_°C": {"rev-vdW-DF2": -0.489, "r²SCAN+rVV10": -0.52, "optB88-vdW": -0.44, "RPBE": -0.481}, "free_energy_at_400_°C": {"rev-vdW-DF2": -0.487, "r²SCAN+rVV10": -0.518, "optB88-vdW": -0.438, "RPBE": -0.479}}, "in_rev-vdW-DF2": {"space_group": "Pm (6)", "volume_in_Å³_an_atom": 14.35, "shortest_distances_in_Å": {"Mo–Mo": 2.889, "Mo–P": 2.353, "P–P": 3.174}, "structure": {"cell": {"a_Å": 6.566, "b_Å": 3.196, "c_Å": 9.424, "alpha": 90.0, "beta": 109.415, "gamma": 90.0}, "fractional_positions": "Mo 0.9946 0.0000 0.9967; Mo 0.7626 0.0000 0.2203; Mo 0.2105 0.0000 0.7506; Mo 0.6416 0.0000 0.6944; Mo 0.1999 0.0000 0.4284; Mo 0.6031 0.5000 0.9486; Mo 0.3903 0.5000 0.2186; Mo 0.8718 0.5000 0.5033; P 0.5755 0.0000 0.4258; P 0.3746 0.0000 0.0179; P 0.9391 0.5000 0.7910; P 0.3483 0.5000 0.6230; P 0.0209 0.5000 0.2110"}, "phonons": {"atoms_in_the_supercell": 52, "highest_in_cm⁻¹_with_no_LO–TO_splitting": 501, "zero_point_energy_in_eV_an_atom": 0.046, "entropy_at_298_K_in_J/K_a_mole_of_formula_units": 325.3}}, "run_times": ["rev-vdW-DF2 relaxation of a crystal (13 atoms): 23 s on 16 vCPUs (AMD EPYC).", "rev-vdW-DF2 single point, with a search for lower electronic states (13 atoms): 33 s on 16 vCPUs (AMD EPYC).", "r²SCAN+rVV10 single point, with a search for lower electronic states (13 atoms): 61 s on 16 vCPUs (AMD EPYC).", "optB88-vdW single point, with a search for lower electronic states (13 atoms): 34 s on 16 vCPUs (AMD EPYC).", "RPBE single point, with a search for lower electronic states (13 atoms): 26 s on 16 vCPUs (AMD EPYC).", "rev-vdW-DF2 forces for phonopy's finite displacements, in the DFT code (52 atoms): 651 s on 16 vCPUs (AMD EPYC)."]}